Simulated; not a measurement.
{"formula": "Au3SbS3", "space_group": "R3c", "property": "lattice thermal conductivity", "of": {"temperature_K": 600}, "method": {"name": "the phonons' Boltzmann equation with three-phonon, four-phonon and isotope scattering, and wave-like tunnelling between branches, on forces from r²SCAN", "program": "The DFT code, phono3py 4.13 and FourPhonon 1.3, with our own scripts for the force constants", "known_error": "In our test of r²SCAN near 300 K on 44 crystals that are bonded in three dimensions, it lay typically 13% above single crystals' measured values and 50% above polycrystals', and one in ten was off by a factor of 2."}, "notes": ["The crystal is taken as perfectly ordered, and any mixing of its elements on one kind of site, as in a solid solution, would usually lower the conductivity, and greatly if their masses differ widely.", "The conductivity is a mean over directions, for the perfect lattice as it is at 0 K, whether or not that survives to this temperature.", "The force constants were fitted to the forces in 100 randomly displaced supercells, with Born charges found by perturbation theory with r²SCAN.", "The strongest bonds set the cubic forces' share, which says little of a loosely held atom.", "The carriers' medians are weighted by the heat that each mode carries, and that of the free path needn't be the product of the other two. These medians follow whichever modes still carry the heat, so more scattering can raise them.", "Branches are counted from the lowest at each wavevector.", "The phonons' mesh has 525 wavevectors, and a listed mode's share of the heat is that of all its equivalent wavevectors together. The modes nearest Γ also stand for the longer waves that the mesh misses, so their shares, and those of the lowest frequencies, depend on the mesh. The four-phonon rates are sampled at random, so the lifetime and share of a mode that is scattered mostly that way can be far off.", "Tunnelling between branches is in the conductivity, and is left out of the shares of the heat and of the medians.", "Wavevectors q are in the reciprocal axes of the conventional cell.", "The values leave out spin–orbit coupling.", "The remaining notes are on the crystal's structure and ground state.", "The gap in r²SCAN is typically 20 to 30% too narrow, by our tests."], "caution": "The crystal's structure or ground state is in some doubt; see the notes after the results.", "structure": {"cell": {"a": 10.952, "c": 9.267}, "sites": [["Au", "18b", 0.0628, 0.281, 0], ["Sb", "6a", 0, 0, 0.3147], ["S", "18b", 0.2102, 0.4445, 0.831]], "relaxed_in": "r²SCAN", "starting_structure": "a guess, made by putting other elements into another crystal's structure, and relaxing or resizing it with learned potentials"}, "values": {"conductivity_W_per_m_K": 0.52, "conductivity_by_axis_W_per_m_K": {"a": 0.45, "b": 0.45, "c": 0.64}, "isotopically_pure_conductivity_W_per_m_K": 0.52, "conductivity_in_100_nm_grains_W_per_m_K": 0.45, "conductivity_by_axis_within_one_100_nm_grain_W_per_m_K": {"a": 0.4, "b": 0.4, "c": 0.56}, "frequency_below_which_heat_is_carried_in_100_nm_grains_cm-1": {"50%": 24, "90%": 92}, "percent_of_heat_by_the_lowest_three_branches_in_100_nm_grains": 61, "lattice_thermal_diffusivity_mm2_per_s": 0.29, "isochoric_heat_capacity_MJ_per_m3_K": 1.77, "heat_carriers": {"median_free_path_nm": 11, "median_speed_km_per_s": 1.1, "median_lifetime_ps": 8.4, "percent_of_heat_capacity_that_carries_half_the_heat": 0.72}, "frequency_below_which_heat_is_carried_cm-1": {"50%": 22, "90%": 87}, "percent_of_heat_by_frequency_cm-1": {"0 to 20": 46, "20 to 40": 26, "40 to 60": 11, "60 to 80": 7, "80 to 100": 5, "100 to 120": 3, "over 120": 2}, "percent_of_heat_by_branch": {"1": 28, "2": 21, "3": 18, "4": 2, "5": 2, "6": 1, "7 to 42": 28}, "modes_that_carry_the_most_heat": [{"branch": 3, "at": "q = (1/5, 0, 0)", "equivalent_wavevectors": 6, "frequency_cm-1": 16, "speed_km_per_s": 2.2, "lifetime_ps": 15, "percent_of_heat": 5.4}, {"branch": 1, "at": "q = (1/5, 0, 0)", "equivalent_wavevectors": 6, "frequency_cm-1": 9, "speed_km_per_s": 1.2, "lifetime_ps": 38, "percent_of_heat": 4.0}, {"branch": 3, "at": "q = (0, 0, 1/7)", "equivalent_wavevectors": 2, "frequency_cm-1": 13, "speed_km_per_s": 2.5, "lifetime_ps": 34, "percent_of_heat": 3.9}, {"branch": 2, "at": "q = (1/5, 0, 0)", "equivalent_wavevectors": 6, "frequency_cm-1": 11, "speed_km_per_s": 1.5, "lifetime_ps": 22, "percent_of_heat": 3.6}, {"branch": 1, "at": "q = (0, 1/5, 1/7)", "equivalent_wavevectors": 6, "frequency_cm-1": 10, "speed_km_per_s": 1.2, "lifetime_ps": 35, "percent_of_heat": 3.2}, {"branch": 3, "at": "q = (0, 1/5, 1/7)", "equivalent_wavevectors": 6, "frequency_cm-1": 22, "speed_km_per_s": 2.3, "lifetime_ps": 9.8, "percent_of_heat": 3.1}, {"branch": 1, "at": "q = (1/5, 0, 1/7)", "equivalent_wavevectors": 6, "frequency_cm-1": 10, "speed_km_per_s": 1.1, "lifetime_ps": 32, "percent_of_heat": 2.5}, {"branch": 2, "at": "q = (1/5, 0, 1/7)", "equivalent_wavevectors": 6, "frequency_cm-1": 11, "speed_km_per_s": 1.3, "lifetime_ps": 23, "percent_of_heat": 2.2}], "heat_capacity_weighted_anharmonic_linewidth_percent_of_frequency": 3.8, "that_linewidth_without_four_phonon_scattering_percent": 1.8, "cubic_forces_at_classical_thermal_displacements_percent_of_harmonic": 29, "four_phonon_percent_of_heat_carrying_phonons_scattering": 36, "tunnelling_percent_of_conductivity": 24}, "ground_state": {"method": "r²SCAN", "program": "dft", "energy_above_hull_meV_per_atom": 3, "magnetic_order": "none"}, "notes_on_the_results": {"notes": ["The conductivity would be 64% higher without four-phonon scattering, and unchanged in the relaxation-time approximation.", "Our own correction for the longest sound waves, which phono3py's mesh samples poorly, gives 11% of the conductivity.", "The grains' walls are taken to scatter every phonon. The conductivity in grains includes 0.12 W/(m K) of tunnelling, which was calculated again with the walls' scattering added to the modes' widths. The values by axis within one grain include tunnelling.", "Tunnelling isn't calculated again for the mean values without four-phonon scattering and with one isotope of each element, but is held at 0.12 W/(m K).", "By the fitted force constants, the lowest optical mode at Γ is 34 cm⁻¹, moving the atoms mostly perpendicular to c, with 88% of its kinetic energy on Au; and the lowest mode of the waves that double the cell, at q = (1/2, 0, 1/2), is 25 cm⁻¹, with 77% of its kinetic energy on Au, 12% on S and 11% on Sb. Under 40 cm⁻¹ the fit can be off by tens of cm⁻¹, and can hide a weak instability. A mode can be low because its atoms are heavy, so these shares needn't show which atom is held most loosely.", "A separate calculation of its harmonic spectrum, by frozen waves, found no imaginary mode at its own wavevectors.", "The remaining notes are on the crystal's structure and ground state.", "Learned potentials relaxed some other structures of this formula and put them higher, and DFT didn't calculate them, so one may still be lower."]}, "run_times": {"this_property": ["Drawing of randomly displaced supercells: 2 s on 4 vCPUs (AMD EPYC).", "r²SCAN single point, 94 runs: from 8 s (56 atoms, 4 k-points) to 55 s (70 atoms, 12 k-points) on 16 vCPUs, summing to 26 min.", "r²SCAN single point, 10 runs (42 atoms, 6 k-points): 16 to 24 s each on 4 vCPUs (AMD EPYC), summing to 3.5 min.", "r²SCAN DFPT permittivity and Born charges with their ground state (14 atoms, 54 k-points, further k-points of its own for the field's response): 35 s on 16 vCPUs (AMD EPYC).", "phono3py and FourPhonon, phonon Boltzmann transport with three-phonon scattering and randomly sampled four-phonon processes, after a fit of force constants to given forces (14 atoms, 525 three-phonon q-points): 3.9 min on 16 vCPUs (AMD EPYC).", "Together these used 8.3 vCPU-hours."]}}